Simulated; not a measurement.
{"formula": "BeP2", "space_group": "P2_1/c", "property": "effective masses", "method": {"name": "r²SCAN without spin–orbit coupling or phonons, as the bare bands' conductivity masses, averaged over each edge's carriers at 300 K", "program": "The DFT code and BoltzTraP2 26.3.1", "known_error": "In our tests against HSE06 with spin–orbit coupling, r²SCAN's mean masses were 8% off for the electrons of 12 semiconductors and 13% off for the holes of nine, which were mostly too light."}, "notes": ["A carrier's mass is the harmonic mean over directions.", "The distance to the next band is the least at one k-point, among the states within 0.1 eV of the edge.", "Coordinates of k are in the reciprocal axes of the conventional cell.", "The remaining notes are on the crystal's structure and ground state.", "The gap in r²SCAN is typically 20 to 30% too narrow, by our tests."], "values": {"electron_mass_mₑ": 0.51, "electron_masses_by_direction_mₑ": {"at 5° from c": 0.25, "at 5° from the normal to the bc plane": 0.73, "along b": 2.0}, "electron_density_of_states_mass_mₑ": 1.2, "effective_density_of_conduction_states_at_300_K_per_cm3": 3.5e+19, "conduction_bottom_at": "Γ", "distance_to_the_next_conduction_band_eV": 0.19, "hole_mass_mₑ": 0.46, "hole_masses_by_direction_mₑ": {"along c": 0.21, "normal to the bc plane": 0.66, "along b": 3.7}, "hole_density_of_states_mass_mₑ": 1.2, "effective_density_of_valence_states_at_300_K_per_cm3": 3.3e+19, "valence_top_at": "near k = (0, 0.33, 0)", "distance_to_the_next_valence_band_eV": 0.0}, "structure": {"cell": {"a": 8.202, "b": 6.884, "c": 7.078, "beta": 102.45}, "sites": [["Be", "4e", 0.0906, 0.2495, 0.3974], ["Be", "4e", 0.3876, 0.5944, 0.2224], ["P", "4e", 0.057, 0.7464, 0.8894], ["P", "4e", 0.2367, 0.5129, 0.4303], ["P", "4e", 0.24, 0.5105, 0.9386], ["P", "4e", 0.3889, 0.5808, 0.7213]], "relaxed_in": "r²SCAN", "starting_structure": "a guess, made by putting other elements into another crystal's structure, and relaxing or resizing it with learned potentials"}, "ground_state": {"method": "r²SCAN", "program": "dft", "energy_above_hull_meV_per_atom": 0, "magnetic_order": "none"}, "run_times": {"this_property": ["r²SCAN single point with band energies, 6 runs (24 atoms, 24 k-points): from 5 s (bands at 44 k-points) to 20 s (bands at 320 k-points) on 16 vCPUs (AMD EPYC), summing to 77 s.", "r²SCAN single point with band energies (24 atoms, 24 k-points, bands at 1 k-point): 5 s on 4 vCPUs (AMD EPYC).", "BoltzTraP2, band interpolation and Boltzmann transport (24 atoms, 4 bands, 771 irreducible k-points): 23 s on 4 vCPUs (AMD EPYC).", "Together these used 22 vCPU-minutes."]}}